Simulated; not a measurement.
{"property": "energy of slip along a plane", "host": "RhAl", "host_structure": "B2", "slip": "slip by 1/2[1 -1 1] on (1 1 0)", "condition": "+2% of biaxial strain", "series": ["The slip by 1/2[1 -1 1] on (1 1 0) in B2 RhAl, by biaxial strain"], "definition": "It's the generalised stacking-fault energy: the excess over the perfect crystal, for each unit of area, as the crystal above a plane slips on that below. Its highest value is the unstable fault energy, and isn't a dislocation's Peierls barrier. On the straight path the atoms and the cell relax only along the normal. No atom relaxes along the vector, and the plane keeps its smallest cell, so a lower route may exist. The strain lies in the fault's plane, and the crystal is free along the normal.", "method": "r²SCAN, with plane waves and PAW, in a leaning periodic cell of 22 atoms with no vacuum, and one slip plane in its 23 Å. The learned potential PET-MAD mapped 99 shifts, up to 0.9 Å to either side of the straight path, in the unstrained neutral crystal. It found no route over 4% lower, and r²SCAN's top fell by under 2% when it was shaken and freed sideways. The plane waves faded out smoothly about a cutoff of 450 eV, with Gaussian smearing of 0.2 eV, and energies are taken to zero width. It was relaxed on 11×8×1 (generalised) k-points, and its energy is on 18×13×2 (generalised). The DFT code's search for lower electronic states ran on each final structure, and included magnetic ones. PBEsol, RPBE and LDA repeated the highest points and the end as single points on r²SCAN's structures, at 360, 360 and 360 eV. The structures were scaled by 0.998 for PBEsol, 1.014 for RPBE and 0.990 for LDA, which brings the pure host to that functional's own volume. There is no spin–orbit coupling, and no vibration or temperature. Neighbours are listed out to 3.15 Å, or to 1.22 times the nearest one's distance if that is more.", "known_errors": "The energy of slip hasn't been checked against measurements. Cells half as long again moved six curves' tops by 0.3% on average. A search on a wider grid, with about four times the points, found no lower unbroken path for any of 20 curves drawn at random. The effect of strain or of carriers hasn't been checked against measurements.", "geometry_r2SCAN": {"vector_in_the_printed_cells_ang": [-1.519, -2.148, 0.0], "its_length_ang": 2.631, "gap_between_the_atomic_planes_ang": 2.074}, "straight_path": {"highest_energy_mJ_per_m2": {"r2SCAN": 1439, "PBEsol": 1403, "RPBE": 1248, "LDA": 1461}, "agreement": "The methods agree on the sign. They span 213, or 15% of their mean size.", "its_share_of_the_vector": 1.0, "remark": "The energy rises to the end, so no barrier holds the fault there.", "steepest_slope_r2SCAN_GPa": 13.75, "curve_r2SCAN": {"share_of_the_vector": [0.1, 0.2, 0.3, 0.4, 0.5, 0.6, 0.7, 0.8, 0.9, 1.0], "energy_mJ_per_m2": [166, 510, 808, 1024, 1165, 1258, 1328, 1384, 1422, 1439], "restoring_stress_GPa": [11.16, 12.94, 9.95, 6.9, 4.4, 2.99, 2.29, 1.74, 0.97, 0.0], "expansion_along_the_normal_ang": [0.03, 0.1, 0.18, 0.23, 0.27, 0.29, 0.31, 0.32, 0.32, 0.32], "shortest_distance_across_the_plane_ang": ["Rh–Al 2.52", "Rh–Al 2.53", "Rh–Al 2.57", "Al–Rh 2.63", "Al–Al 2.65", "Al–Al 2.64", "Al–Al 2.65", "Al–Al 2.68", "Al–Al 2.73", "Al–Al 2.80"]}, "at_the_highest_point_r2SCAN": {"on_the_coarser_mesh_mJ_per_m2": 1423, "nearest_inequivalent_atoms": [{"element": "Al", "height_ang": -3.26, "neighbours_ang": "2 Rh at 2.504, 2 Rh at 2.612, 4 Rh at 2.632, 2 Al at 2.972, 2 Al at 3.011, 2 Al at 3.038", "bader_charge_e": 2.12}, {"element": "Rh", "height_ang": -1.27, "neighbours_ang": "2 Al at 2.504, 4 Al at 2.632, 2 Rh at 2.908, 2 Rh at 2.982, 2 Rh at 3.038", "bader_charge_e": -1.88}, {"element": "Al", "height_ang": -1.21, "neighbours_ang": "2 Rh at 2.618, 4 Rh at 2.632, 2 Al at 2.800, 2 Al at 2.972, 2 Al at 3.038", "bader_charge_e": 1.66}, {"element": "Al", "height_ang": 1.14, "neighbours_ang": "2 Rh at 2.618, 4 Rh at 2.632, 2 Al at 2.800, 2 Al at 2.972, 2 Al at 3.038", "bader_charge_e": 1.66}, {"element": "Rh", "height_ang": 1.21, "neighbours_ang": "2 Al at 2.504, 4 Al at 2.632, 2 Rh at 2.908, 2 Rh at 2.982, 2 Rh at 3.038", "bader_charge_e": -1.88}, {"element": "Al", "height_ang": 3.2, "neighbours_ang": "2 Rh at 2.504, 2 Rh at 2.612, 4 Rh at 2.632, 2 Al at 2.972, 2 Al at 3.011, 2 Al at 3.038", "bader_charge_e": 2.12}], "cell_ang": [[3.038, 0.0, 0.0], [0.0, 4.297, 0.0], [-1.519, 0.0, 23.134]], "atoms_ang": ["Rh 0.000 2.148 0.863", "Al 1.519 0.000 0.866", "Rh 0.000 0.000 2.931", "Al 1.519 2.148 2.947", "Rh 0.000 2.148 5.003", "Al 1.519 0.000 5.019", "Rh 0.000 0.000 7.050", "Al 1.519 2.148 7.128", "Rh 0.000 2.148 9.118", "Al 1.519 0.000 9.182", "Rh 1.519 2.148 11.598", "Al 0.000 0.000 11.534", "Rh 1.519 0.000 13.666", "Al 0.000 2.148 13.588", "Rh 1.519 2.148 15.713", "Al 0.000 0.000 15.697", "Rh 1.519 0.000 17.785", "Al 0.000 2.148 17.769", "Rh 1.519 2.148 19.853", "Al 0.000 0.000 19.850", "Rh 1.519 0.000 21.925", "Al 0.000 2.148 21.925"]}}, "energy_at_the_straight_path's_end_mJ_per_m2": {"r2SCAN": 1439, "PBEsol": 1403, "RPBE": 1248, "LDA": 1461}, "perfect_crystal_r2SCAN": {"space_group": "Pm-3m (221)", "unstrained_cell_to_which_the_indices_refer": {"a_ang": 2.979, "b_ang": 2.979, "c_ang": 2.979, "alpha": 90.0, "beta": 90.0, "gamma": 90.0}, "bulk_modulus_at_fixed_shape_and_sites_GPa": 213, "stress_xx_yy_zz_GPa_tension_positive": [6.4, 7.7, 0.0], "atoms": [{"element": "Rh", "neighbours_ang": "4 Al at 2.571, 4 Al at 2.631, 4 Rh at 2.986, 2 Rh at 3.038", "bader_charge_e": -2.1}, {"element": "Al", "neighbours_ang": "4 Rh at 2.571, 4 Rh at 2.631, 4 Al at 2.986, 2 Al at 3.038", "bader_charge_e": 2.1}]}, "run_times": ["r²SCAN relaxation of the perfect crystal, in the DFT code (2 atoms): 13 s on 8 vCPUs (AMD EPYC).", "a search of paths of slip on the learned potential PET-MAD (12 atoms): 23 s on 16 vCPUs (AMD EPYC).", "r²SCAN single points of the perfect crystal, in the DFT code (22 atoms): 244 s on 8 vCPUs (AMD EPYC).", "r²SCAN relaxations and single points along a slip, in the DFT code, 2 runs (22 atoms): 321 to 3,132 s each on 16 vCPUs (Intel Xeon).", "PBEsol search for the perfect crystal's volume, in the DFT code (2 atoms): 5 s on 8 vCPUs (AMD EPYC).", "PBEsol single points on r²SCAN's structures, in the DFT code (22 atoms): 220 s on 16 vCPUs (AMD EPYC 9755).", "RPBE search for the perfect crystal's volume, in the DFT code (2 atoms): 7 s on 8 vCPUs (AMD EPYC).", "RPBE single points on r²SCAN's structures, in the DFT code (22 atoms): 258 s on 16 vCPUs (AMD EPYC 9755).", "LDA search for the perfect crystal's volume, in the DFT code (2 atoms): 5 s on 8 vCPUs (AMD EPYC).", "LDA single points on r²SCAN's structures, in the DFT code (22 atoms): 192 s on 16 vCPUs (Intel Xeon Platinum 8488C)."]}